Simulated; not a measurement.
{"formula": "Rb2PtO2", "space_group": "I4/mmm", "property": "magnetic ground state among collinear orders", "method": {"name": "r²SCAN", "program": "dft", "known_error": "On insulators without a U in our tests, it told rightly whether a magnet has a net moment or is an antiferromagnet in 124 of 135, missed measured ordered moments by 0.4 μB on average, and gave an order to 9 of 22 that really have none. Its competing phases and elements may have used any of our builds. Put on one zero, their energies agreed within 0.13 meV per atom in nine of ten, but about one magnetic run in fifty ended in another state."}, "notes": ["The moments are spins alone, and a site's is that within a sphere whose radius is about 0.4 of its atom's shortest bond.", "The values with spin–orbit coupling rest on a further run, with no atom moved and the spins started along c. All the others leave it out.", "With spin–orbit coupling a gap in r²SCAN is usually too narrow, so it needn't be nearer the real one than the gap without.", "The magnetic orders were compared without spin–orbit coupling, which is strong on Pt, and can change which is lowest."], "caution": "Some of these results are doubtful; see the notes after them.", "structure": {"cell": {"a": 4.237, "c": 13.377}, "sites": [["Rb", "4e", 0, 0, 0.3517], ["Pt", "2a", 0, 0, 0], ["O", "4e", 0, 0, 0.1379]], "relaxed_in": "r²SCAN", "starting_structure": "a guess, made by putting other elements into another crystal's structure, and relaxing or resizing it with learned potentials"}, "values": {"magnetic_order": "antiferromagnetic", "kind_of_order_is_decided_in_this_method": true, "net_moment_μB_per_formula_unit": 0.0, "site_moments_μB": {"Pt": [0.7, -0.7], "O": [0.44, -0.44]}, "with_spin_orbit": {"sizes_of_spin_moments_μB": {"Pt": 0.69, "O": 0.43}}, "without_it_on_the_same_k_points": {"sizes_of_spin_moments_μB": {"Pt": 0.7, "O": 0.44}}, "list_of_orders": [{"order": "the ground state's order (spins opposed in all of the Pt–Pt pairs at 4.24 Å and half at 7.33 Å)", "energy_meV_per_magnetic_atom": -4.0}, {"order": "spins opposed in half of the Pt–Pt pairs at 4.24 Å and half at 7.33 Å", "energy_meV_per_magnetic_atom": -3.3}, {"order": "spins opposed in none of the Pt–Pt pairs at 4.24 Å and all at 7.33 Å", "energy_meV_per_magnetic_atom": -0.9}, {"order": "parallel spins", "energy_meV_per_magnetic_atom": 0}]}, "ground_state": {"method": "r²SCAN", "program": "dft", "energy_above_hull_meV_per_atom": 0}, "notes_on_the_results": {"notes": ["By their coarse meshes of k-points, the list's energies can be several meV off.", "Learned potentials relaxed some other structures of this formula and put them higher, and DFT didn't calculate them, so one may still be lower.", "Spins are opposed in all of the Pt–Pt pairs at 4.24 Å and in none at 5.99 Å. The spins form alternating (110) layers, 3.0 Å apart.", "This is the lowest state found from five collinear starts. The list's distances and energies, per Pt, are from rougher runs with fewer k-points, on the structure relaxed from parallel spins. With the full k-points, and relaxed only where that promised a gain, this state lies 4.0 meV per Pt below parallel spins. Relaxing this order promised next to no gain, so its structure is the one to which the parallel start relaxed. The list leaves out the state without moments, which lies at +749.", "Without a U, the gap in r²SCAN of a compound with moments on an open d shell can be several times too narrow."]}}